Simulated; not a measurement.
{"material": "P-3m1 TiS₂(0001) on P6₃/mmc InSe(0001)", "family": "junctions of semiconductors and insulators", "design": {"substrate": "InSe", "film": "TiS2", "fit": 1}, "method": "One abrupt interface between two stoichiometric slabs in vacuum, at 0 K, with the film strained to the substrate. Indices are on the axes of each space group's standard setting. Each crystal was relaxed beforehand in r²SCAN+rVV10 in VASP. The learned potential PET-MAD ranked its faces and endings, and with D3 chose the arrangement, and but for magnetic metals and some other magnets set the film's thinning and inner displacements and each slab's far face, which DFT holds as they are. r²SCAN+rVV10 in our DFT code (PAW, 480 eV, dipole correction) relaxed up to 6 Å on each side of the interface, and the same atoms of each slab alone, for up to three pairs of endings. The values are those of the pair with the highest work of separation less the cost of its two cuts, which is the potential's less what the bare slabs gain in DFT. Band edges are those of the unstrained bulk crystals in HSE06, plus any spin–orbit shift from r²SCAN in VASP, lined up by the atoms' potentials in each slab's middle, and followed to the interface along any field there.", "check_against_measurements": {"summary": "The valence offsets were compared with published measurements on 103 pairs, whatever face was measured, and the conduction offsets on 40, many of them derived from measured gaps. They were 0.91 and 0.93 eV off (root mean square). Half of the valence offsets were within 0.38 eV, but 19 missed by over 1 eV, and the worst by 3.9 eV. Sorted afterwards, those with a face that is said to be made neutral by a partly filled plane, or with a warning of a field, did no better than predicting no change, and those with a gap of over 6 eV were about 1.2 eV off. The work and the dipole are unchecked. About a fifth of the library was added after this comparison: most of its magnets, ordered alloys and semimetals, every crystal of over 24 atoms, and those with Pr, Nd or a noble gas.", "properties": {"valence offset": {"bar": "missed, with a mean error in a change of 0.92 eV, against a bar of 0.35 and 1.76 for predicting no change", "least_change_taken_as_resolved": "0.95 eV"}, "conduction offset": {"bar": "missed, with a mean error in a change of 0.70 eV, against a bar of 0.35 and 1.42 for predicting no change", "least_change_taken_as_resolved": "0.95 eV"}}}, "warnings": ["Nothing tests how far the two crystals would react in time, or whether this interface could be grown. Other faces, endings or oxygen contents can give very different values."], "caution": "Some of these results are doubtful; see the notes after them.", "substrate": {"formula": "InSe", "space_group": "P6_3/mmc", "lattice_lengths_A": [4.026, 4.026, 16.911], "face": "(0001)", "cells_in_the_ending": 1, "outer_planes_before_relaxing": "Se, In at 1.3 Å", "on_the_relaxed_bare_face": "each element's outermost atom lies at a depth of 0.0 Å for Se and 1.3 Å for In", "hse06_gap_eV": 1.12, "r2scan_rvv10_gap_without_spin_orbit_coupling_eV": 0.81, "spin_orbit_coupling_included": true, "bare_ionisation_energy_eV": 5.69, "bare_electron_affinity_eV": 4.57}, "film": {"formula": "TiS2", "space_group": "P-3m1", "lattice_lengths_A": [3.412, 3.412, 5.724], "face": "(0001)", "cells_in_the_ending": 1, "outer_planes_before_relaxing": "S, Ti at 1.4 Å, S at 2.8 Å", "on_the_relaxed_bare_face": "each element's outermost atom lies at a depth of 0.0 Å for S and 1.4 Å for Ti", "note": "The lattice lengths are the unstrained crystal's, and the bare levels the strained film's.", "hse06_gap_eV": 0.61, "r2scan_rvv10_gap_without_spin_orbit_coupling_eV": 0.12, "spin_orbit_coupling_included": false, "bare_ionisation_energy_eV": 6.37, "bare_electron_affinity_eV": 5.75}, "fit": "4 cells of TiS₂(0001) on 3 of InSe(0001), with [2-1-10] along [1-100], in 42.1 Å² and 84 atoms; the film is strained by +2.2% and +2.2% in the plane and −1.5% along its normal", "values": {"valence_offset_eV": -0.31, "conduction_offset_eV": -0.82, "work_of_separation_J_per_m2": 0.24, "shortest_distance_across_A": 3.43, "interface_dipole_eV": 0.36, "alignment": "staggered (type II), with the lower conduction edge in TiS₂ and the higher valence edge in InSe"}, "standard_errors": {"valence_offset_eV": 0.2, "conduction_offset_eV": 0.2, "interface_dipole_eV": 0.2}, "definitions": {"valence_offset_eV": "The film's valence edge less the substrate's.", "conduction_offset_eV": "The film's conduction edge less the substrate's.", "work_of_separation_J_per_m2": "The energy to part the interface into two relaxed slabs, with the film still strained.", "shortest_distance_across_A": "The shortest distance between an atom of the substrate and one of the film.", "interface_dipole_eV": "How far joining raises the film's levels against the substrate's, from where a common vacuum level puts them.", "standard_errors": "Rough allowances for tied endings, a field in a slab, charge in r²SCAN's bands or a semimetal's gap on the k-mesh. They aren't statistical, and leave out the method's own error."}, "search": ["the learned potential PET-MAD, with D3's dispersion, relaxed 32 placings, and has a work of separation of 0.32 J/m² for this one", "InSe ends, before relaxing and in one cell of its face, in Se, In at 1.3 Å", "TiS₂ ends, before relaxing and in one cell of its face, in S, Ti at 1.4 Å, S at 2.8 Å"], "other_endings": [], "bonding": "shortest distance across 3.43 Å (S–Se, the film's atom first); contacts within 1.17 times their covalent radii and 0.7 Å of both atoms' shortest: none", "structure": {"cell_A": [[0.0, 6.973, 0.0], [-6.038, -3.486, 0.0], [0.0, 0.0, 60.48]], "symbols": "Se In In Se Se In In Se Se In In Se Se In In Se Se In In Se Se In In Se Se In In Se Se In In Se Se In In Se S Ti S S Ti S S Ti S S Ti S S Ti S S Ti S S Ti S S Ti S S Ti S S Ti S S Ti S S Ti S S Ti S S Ti S S Ti S S Ti S", "substrate_atoms": 36, "positions_from_the_learned_potential_A": [[-4.02, 2.33, 7.69], [-2.01, 1.17, 8.96], [-2.01, 1.16, 11.75], [-4.03, 2.32, 13.02], [-2.01, 1.16, 16.15], [-4.03, 2.32, 17.42], [-4.03, 2.32, 20.21], [-2.01, 1.16, 21.48], [-4.03, 2.32, 24.61], [-2.01, 1.16, 25.88], [-2.01, 1.15, 28.67], [-4.02, 2.32, 29.92], [-6.03, -1.16, 7.69], [-4.02, -2.32, 8.96], [-4.03, -2.32, 11.75], [-6.04, -1.16, 13.02], [-4.03, -2.32, 16.15], [-6.04, -1.16, 17.42], [-6.04, -1.16, 20.21], [-4.03, -2.32, 21.48], [-6.04, -1.16, 24.61], [-4.03, -2.32, 25.88], [-4.03, -2.32, 28.68], [-0.01, 2.32, 29.93], [-2.01, -1.16, 7.69], [-6.03, 1.17, 8.96], [-6.04, 1.16, 11.75], [-2.01, 5.81, 13.02], [-6.04, 1.16, 16.15], [-2.01, 5.81, 17.42], [-2.01, 5.81, 20.21], [-6.04, 1.16, 21.48], [-2.01, 5.81, 24.61], [-0.0, 4.65, 25.88], [-0.0, 4.64, 28.68], [-2.01, 5.8, 29.93], [-0.93, 5.41, 52.79], [-2.95, -1.57, 51.42], [-1.94, 0.18, 50.04], [-0.93, 5.4, 47.16], [-2.94, -1.57, 45.78], [-1.94, 0.17, 44.41], [-0.93, 5.4, 41.52], [-2.94, -1.57, 40.14], [-1.94, 0.17, 38.77], [-0.94, 5.4, 35.88], [-2.95, -1.58, 34.51], [-1.95, 0.19, 33.13], [-0.93, 1.93, 52.79], [-2.95, 1.92, 51.42], [-1.94, 3.67, 50.04], [-0.93, 1.92, 47.16], [-2.94, 1.92, 45.78], [-1.94, 3.66, 44.41], [-0.93, 1.92, 41.52], [-2.94, 1.92, 40.14], [-1.94, 3.66, 38.77], [-0.94, 1.92, 35.88], [-2.93, 1.91, 34.51], [-1.95, 3.66, 33.11], [-3.95, 3.67, 52.79], [-5.97, -3.31, 51.42], [-4.96, -1.56, 50.04], [-3.95, 3.66, 47.16], [-5.96, -3.31, 45.78], [-4.96, -1.57, 44.41], [-3.95, 3.66, 41.52], [-5.96, -3.31, 40.14], [-4.96, -1.57, 38.77], [-3.96, 3.66, 35.88], [-5.97, -3.33, 34.51], [-4.95, -1.57, 33.14], [-3.95, 0.18, 52.79], [-5.97, 0.17, 51.42], [-4.96, 1.93, 50.04], [-3.95, 0.17, 47.16], [-5.96, 0.17, 45.78], [-4.96, 1.92, 44.41], [-3.95, 0.17, 41.52], [-5.96, 0.17, 40.14], [-4.96, 1.92, 38.77], [-3.96, 0.17, 35.88], [-5.96, 0.17, 34.51], [-4.98, 1.91, 33.14]], "relaxed_positions_A": [[-4.02, 2.33, 7.69], [-2.01, 1.17, 8.96], [-2.01, 1.16, 11.75], [-4.03, 2.32, 13.02], [-2.01, 1.16, 16.15], [-4.03, 2.32, 17.42], [-4.03, 2.32, 20.21], [-2.01, 1.16, 21.48], [-4.03, 2.32, 24.61], [-2.01, 1.16, 25.87], [-2.01, 1.15, 28.65], [-4.02, 2.32, 29.9], [-6.03, -1.16, 7.69], [-4.02, -2.32, 8.96], [-4.03, -2.32, 11.75], [-6.04, -1.16, 13.02], [-4.03, -2.32, 16.15], [-6.04, -1.16, 17.42], [-6.04, -1.16, 20.21], [-4.03, -2.32, 21.48], [-6.04, -1.16, 24.61], [-4.03, -2.32, 25.87], [-4.03, -2.32, 28.65], [-0.01, 2.32, 29.91], [-2.01, -1.16, 7.69], [-6.03, 1.17, 8.96], [-6.04, 1.16, 11.75], [-2.01, 5.81, 13.02], [-6.04, 1.16, 16.15], [-2.01, 5.81, 17.42], [-2.01, 5.81, 20.21], [-6.04, 1.16, 21.48], [-2.01, 5.81, 24.61], [-0.0, 4.65, 25.87], [-0.0, 4.65, 28.65], [-2.01, 5.8, 29.92], [-0.94, 5.41, 52.85], [-2.95, -1.57, 51.47], [-1.94, 0.18, 50.1], [-0.94, 5.4, 47.21], [-2.95, -1.57, 45.83], [-1.94, 0.17, 44.46], [-0.94, 5.4, 41.57], [-2.95, -1.57, 40.19], [-1.94, 0.17, 38.82], [-0.94, 5.4, 35.91], [-2.96, -1.57, 34.54], [-1.94, 0.18, 33.16], [-0.94, 1.93, 52.85], [-2.95, 1.92, 51.47], [-1.94, 3.67, 50.1], [-0.94, 1.92, 47.21], [-2.95, 1.92, 45.83], [-1.94, 3.66, 44.46], [-0.94, 1.92, 41.57], [-2.95, 1.92, 40.19], [-1.94, 3.66, 38.82], [-0.94, 1.92, 35.91], [-2.93, 1.92, 34.53], [-1.94, 3.66, 33.14], [-3.96, 3.67, 52.85], [-5.97, -3.31, 51.47], [-4.96, -1.56, 50.1], [-3.96, 3.66, 47.21], [-5.97, -3.31, 45.83], [-4.96, -1.57, 44.46], [-3.96, 3.66, 41.57], [-5.97, -3.31, 40.19], [-4.96, -1.57, 38.82], [-3.95, 3.66, 35.9], [-5.97, -3.32, 34.52], [-4.95, -1.58, 33.16], [-3.96, 0.18, 52.85], [-5.97, 0.17, 51.47], [-4.96, 1.93, 50.1], [-3.96, 0.17, 47.21], [-5.97, 0.17, 45.83], [-4.96, 1.92, 44.46], [-3.96, 0.17, 41.57], [-5.97, 0.17, 40.19], [-4.96, 1.92, 38.82], [-3.96, 0.17, 35.9], [-5.97, 0.18, 34.53], [-4.98, 1.91, 33.17]], "largest_force_eV_per_A": 0.01}, "notes_on_the_results": {"warnings": ["In r²SCAN's narrower gaps the two crystals' bands overlap, so charge that passes between them may make the offsets too small."]}, "run_times": ["structure search with the learned potential PET-MAD and D3 (84 atoms): 105 s on 16 vCPUs (AMD EPYC).", "r²SCAN+rVV10 potentials and edges of a bulk crystal in our DFT code, 2 runs (3 to 8 atoms): 8 to 9 s each on 16 vCPUs (Intel Xeon).", "HSE06 band edges of a bulk crystal in our DFT code, 2 runs (3 to 8 atoms): 12 to 14 s each on 16 vCPUs (Intel Xeon).", "r²SCAN+rVV10 relaxation of a slab in our DFT code, 3 runs (36 to 84 atoms): 24 to 184 s each on 16 vCPUs (AMD EPYC).", "r²SCAN+rVV10 single point of a slab in our DFT code, 3 runs (36 to 84 atoms): 23 to 217 s each on 16 vCPUs (AMD EPYC, Intel Xeon)."]}